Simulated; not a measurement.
{"property": "nucleation of a metal on a surface: a small cluster, flat against heaped", "metal": "Zn", "atoms": 3, "substrate": "graphene", "series": ["Zn clusters on graphene, by the number of atoms", "Clusters of 3 atoms on graphene, by the metal", "Clusters of 3 Zn atoms, by the substrate"], "slab": "It's one free-standing layer. Its cell has 50 atoms.", "method": "Plane-wave PAW DFT, with a dipole correction, a 4×4 k-mesh and 0.05 eV of Gaussian smearing, from which the energies are extrapolated to none. r²SCAN+rVV10 (cutoff 450 eV) chose the structures. PBEsol (420 eV) and rev-vdW-DF2 (420 eV) relaxed those again wherever they give a value, with no wider search. Each of these has its own lattice constant. In the DFT code each final energy had a search for lower electronic states with collinear spins, which doesn't try every magnetic order. There is no spin–orbit, zero-point or thermal term, and no vibrations were calculated. The free atom is in each method's lowest state, which needn't be the real atom's.", "search": "The learned potentials PET-MAD-S v1.6.0 and PET-OMat-S v1.0.0 (with D3) and a third one relaxed 370 random, grown and altered starts, and any that split or came within 4.3 Å of its periodic image was dropped. r²SCAN+rVV10 at 450 eV on a 2×2 k-mesh shifted off Γ began to relax 15 of their low structures, and went on with 9, of which 3 had the full settings. A potential also chose some of the relaxations' steps, but every structure here ends on DFT's own forces (at most 0.06 eV/Å, or 0.08 in the other relaxed methods).", "definitions": "A cluster is heaped if an atom sits on top of others, or stands over 1.2 Å above one and clearly further from the slab, so an upright one counts. Any other is called flat, and can be tilted, puckered or even three-dimensional. Either may be a saddle. One under which a bond of the slab has parted counts apart, as reacted. Reactions, alloying and defects weren't searched for. But for their difference, the energies are of the lower of flat and heaped, and a positive binding is a gain.", "known_errors": "This method missed our own marks against measurements. In r²SCAN+rVV10, dimers' binding on metals had a median error of 47% (0.09 eV; always guessing the measured median gives 34%), too strong in 6 of 14, with the right sign in 10 of 11 changes over 0.1 eV. Lone atoms' binding, nearly all on metals, had a median error of 26% (0.53 eV; always guessing the measured median gives 15%), too strong in 21 of 26, with the right sign in 48 of 62 changes over 0.1 eV. Whether the flat cluster of six is the lower gave the observed wetting in 50 of 59 pairs, and wrongly said 'wets' in 9 and 'does not wet' in 0, while guessing that metals alone are wetted gets 50. No nitride, silica or passivated face was among these. A search of twice the effort from another seed, on 25 random pairs of this sort, ended over 0.1 eV lower for 8 of 129 structures and as much higher for 1 (by at most 1.2 eV, or 11% of that one's binding against free atoms). It found 6 forms that the first hadn't, and missed 3. With a denser mesh (and a metal one layer thicker) or a wider sheet, the binding per atom of 12 clusters of four against free atoms moved by at most 0.09 eV (2%). Heaped less flat moved by at most 0.11 eV (10% of its mean size), but for one case whose new search missed the lowest heap, by 2.0 eV.", "energies_eV": {"binding per atom, against lone adatoms": {"r²SCAN+rVV10": 0.17, "PBEsol": 0.19, "rev-vdW-DF2": 0.06}, "binding of the last atom, against a lone adatom": {"r²SCAN+rVV10": 0.41, "PBEsol": 0.44, "rev-vdW-DF2": 0.16}, "energy per atom over the bulk metal": {"r²SCAN+rVV10": 1.37, "PBEsol": 1.34, "rev-vdW-DF2": 0.91}, "binding per atom, against free atoms": {"r²SCAN+rVV10": 0.31, "PBEsol": 0.24, "rev-vdW-DF2": 0.19}}, "agreement_on_the_sign": {"binding per atom, against lone adatoms": "all 3 methods agree"}, "forms_not_found": {"heaped": "Of the heaped structures that r²SCAN+rVV10 followed, 6 became flat."}, "structures_in_r²SCAN+rVV10": {"surface_cell_ang": [[12.27, 0.0], [6.14, 10.63]], "flat": {"shape": "planar", "raised_atoms": 0, "distances_between_neighbours_ang": [2.71, 2.71, 2.71], "each_atom's_nearest_in_the_slab_ang": ["C 3.48", "C 3.48", "C 3.48"], "heights_over_the_clean_slab's_highest_atom_but_H_ang": [3.25, 3.25, 3.25], "largest_move_of_a_slab_atom_but_H_ang": 0.02, "bader_charge_e": 0.05, "atoms'_Hirshfeld_moments_muB": [0.0, 0.0, 0.0], "moment_of_the_cell_muB": 0.0, "work_function_eV": 4.52, "binding_within_the_cluster_lifted_off_and_frozen_eV": 0.47, "binding_of_that_frozen_cluster_to_the_slab_eV": 0.47, "distance_to_its_periodic_image_ang": 9.6, "atoms_from_its_middle_ang": ["Zn 1.42 -0.65 0.00", "Zn -1.27 -0.91 0.00", "Zn -0.15 1.56 0.00"], "nearest_slab_atoms_ang": ["C -1.23 -2.12 -3.26", "C 2.45 0.00 -3.26", "C -1.23 2.13 -3.26", "C 2.45 -1.42 -3.26", "C -2.46 -1.42 -3.26", "C 0.00 2.84 -3.26", "C 0.00 -1.42 -3.27", "C -1.23 0.71 -3.27", "C 1.23 0.71 -3.27", "C 1.23 2.13 -3.26", "C 1.23 -2.13 -3.26", "C -2.46 0.00 -3.26", "C 0.00 0.00 -3.27"]}}, "lone_adatom": {"binding_against_the_free_atom_eV": {"r²SCAN+rVV10": 0.15, "PBEsol": 0.05, "rev-vdW-DF2": 0.13}, "in_r²SCAN+rVV10": {"each_atom's_nearest_in_the_slab_ang": ["C 3.57"], "heights_over_the_clean_slab's_highest_atom_but_H_ang": [3.26], "largest_move_of_a_slab_atom_but_H_ang": 0.01, "bader_charge_e": 0.02, "atoms'_Hirshfeld_moments_muB": [0.0], "moment_of_the_cell_muB": 0.0, "work_function_eV": 4.38}}, "free_atom's_unpaired_electrons": {"r²SCAN+rVV10": 0.0, "PBEsol": 0.0, "rev-vdW-DF2": 0.0}, "bulk_metal_cohesive_energy_eV": {"r²SCAN+rVV10": 1.69, "PBEsol": 1.58, "rev-vdW-DF2": 1.1}, "clean_slab_in_r²SCAN+rVV10": {"work_function_eV": 4.27}, "other_runs": "Those of the lone adatom, the clean slab and the other references are in this pair's record of two atoms, and each smaller cluster's in its own.", "run_times": ["relaxations with a learned potential, and not DFT, 4 runs (53 atoms): 1 to 16 s each on one shared H100.", "search for a cluster's structures on the learned potential PET-MAD-S v1.6.0 (53 atoms): 137 s on 8 vCPUs (Intel Xeon).", "search for a cluster's structures on the learned potential PET-OMat-S v1.0.0 (53 atoms): 148 s on 8 vCPUs (AMD EPYC).", "r²SCAN+rVV10 points of a first look at a cluster, in the DFT code, 2 runs (53 atoms): 9 to 21 s each on one H100.", "r²SCAN+rVV10 points of a first look at a cluster (first steps chosen on PET-MAD-S v1.6.0, corrected to them), in the DFT code, 9 runs (53 atoms): 16 to 26 s each on one H100.", "r²SCAN+rVV10 points of a first look at a cluster (first steps chosen on PET-OMat-S v1.0.0, corrected to them), in the DFT code, 4 runs (53 atoms): 15 to 19 s each on one H100.", "r²SCAN+rVV10 points that relax a cluster (first steps chosen on PET-OMat-S v1.0.0, corrected to them), in the DFT code (53 atoms): 26 s on one H100.", "r²SCAN+rVV10 points that relax a cluster, in the DFT code, 2 runs (53 atoms): 11 to 15 s each on one H100.", "r²SCAN+rVV10 points that relax a cluster (first steps chosen on PET-MAD-S v1.6.0, corrected to them), in the DFT code, 6 runs (53 atoms): 17 to 33 s each on one H100.", "r²SCAN+rVV10 points that relax a cluster, with the search for lower states, in the DFT code, 2 runs (53 atoms): 22 to 24 s each on one H100.", "r²SCAN+rVV10 points that relax a cluster, with the search for lower states (first steps chosen on PET-MAD-S v1.6.0, corrected to them), in the DFT code (53 atoms): 54 s on one H100.", "PBEsol points that relax a cluster, with the search for lower states, in the DFT code (53 atoms): 11 s on one H100.", "rev-vdW-DF2 points that relax a cluster, with the search for lower states, in the DFT code (53 atoms): 29 s on one H100.", "r²SCAN+rVV10 single points of a cluster lifted off its slab, with the search for lower states, in the DFT code (3 atoms): 9 s on one H100."]}